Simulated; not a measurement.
{"formula": "Rb2La2IrO7", "space_group": "R-3c", "property": "Bader charges", "method": {"name": "r²SCAN, with Bader's analysis of the density", "program": "our DFT code", "known_error": "In our tests on over 100 crystals, our DFT code's and VASP's mean charges of an element differed by 0.01 e in the median, and by about 0.3 e at most, in perchlorates, where our DFT code's match a calculation with all the electrons."}, "notes": ["Sites are numbered by element in the order of the structure's list, and are given only where an element's atoms differ by 0.05 e or more.", "A Bader charge is not an oxidation state: in a salt it's usually smaller, and in an alloy it also counts how the atoms share the space.", "Our own script averages the atoms' charges, and gives any maximum of the density on a bond between two like atoms of a non-metal or metalloid to those atoms.", "The values leave out spin–orbit coupling.", "The remaining notes are on the crystal's structure and ground state.", "With spin–orbit coupling a gap in r²SCAN is usually too narrow, so it needn't be nearer the real one than the gap without.", "The magnetic orders were compared without spin–orbit coupling, which is strong on Ir, and can change which is lowest.", "r²SCAN can choose the wrong magnetic order, or give one to a crystal that really has none."], "caution": "The crystal's structure or ground state is in some doubt; see the notes after the results.", "structure": {"cell": {"a": 5.763, "c": 39.646}, "sites": [["Rb", "12c", 0, 0, 0.087], ["La", "12c", 0, 0, 0.1918], ["Ir", "6b", 0, 0, 0], ["O", "6a", 0, 0, 0.25], ["O", "36f", 0.0183, 0.4345, 0.1929]], "relaxed_in": "r²SCAN", "starting_structure": "a guess, made by putting other elements into another crystal's structure, and relaxing or resizing it with learned potentials"}, "values": {"mean_charges_e": {"Rb": 0.84, "La": 2.14, "Ir": 2.22, "O": -1.17}, "charges_of_unlike_sites_e": {"O1": -1.37, "O2": -1.14}, "mean_basin_volumes_Å3": {"Rb": 22.0, "La": 18.9, "Ir": 10.4, "O": 14.0}}, "ground_state": {"method": "r²SCAN", "program": "our DFT code", "energy_above_hull_meV_per_atom": 0, "magnetic_order": "antiferromagnetic"}, "notes_on_the_results": {"notes": ["The remaining notes are on the crystal's structure and ground state.", "The ground state's band edges weren't searched for again with spin–orbit coupling, so its gap with that may be too wide.", "Without a U, the gap in r²SCAN of a compound with moments on an open d shell can be several times too narrow."]}, "run_times": {"this_property": ["Our DFT code, r²SCAN single point with Bader charges (48 atoms, 72 k-points, spin-polarised): 2.4 min on 16 vCPUs (Intel Xeon)."]}}